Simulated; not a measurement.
{"title": "Diffusion of Al through tetragonal Mo₂N, as an interstitial", "series": ["Al in conducting nitrides, between the sites", "Guests in tetragonal Mo₂N, between the sites"], "method": "Plane-wave PAW DFT in our DFT code, in a neutral periodic cell of the ideal crystal, of fixed size, at 0 K, with no zero-point energy or spin–orbit coupling. The learned potential PET-OMat-S 1.0 proposed starting structures, and gives none of the values. r²SCAN relaxed them with quicker settings: a 2×2×2 k-mesh, a smearing of 0.2 eV, coarser grids, larger cores for a host's late metals, and plane waves that fade out around 390 eV. r²SCAN's energies are single points at those structures, on a 6×6×6 mesh (interpolated from a coarser one) with that cutoff at 510 eV and a search for lower electronic and magnetic states, and are extrapolated from a smearing of 0.1 eV to none. PBEsol, RPBE and optB86b-vdW gave single points on the coarse mesh, with spin only where r²SCAN has moments and with those structures stretched to each one's own lattice, and take r²SCAN's correction for the mesh. HSE06 did likewise at r²SCAN's lattice, for r²SCAN's lowest form and highest saddle alone, though a hybrid on so coarse a mesh is unreliable in a conductor.", "search": "The potential found 35 forms and tried 116 paths between them. r²SCAN then made 26 relaxations, screened the saddles that could matter by single points, and made 9 climbing-image elastic bands, from bent starts. No saddle's vibrations were calculated. The search lets the guest push out a host atom that stays near, but adds no other defect to the ideal crystal. This is diffusion through the perfect lattice, while in a real film grain boundaries are often much faster.", "definitions": "The migration barrier is the highest saddle of the lowest path found on which the guest can travel without end, over the defect's lowest form. The highest saddle over the guest's own element is the solution energy plus the barrier. The guest comes from face-centred cubic Al. A relaxation volume is by how much the defect would swell the crystal at a fixed shape (which the bulk modulus also assumes), and directions are on the conventional cell's three axes.", "known_errors": "Interstitials' barriers in compounds haven't been checked against measurements. In tests, a final mesh 1.6 times as dense moved 9 barriers by 0.01 eV on average (0.4% of their size, and 0.03 eV at most), and 21 vacancies' formation energies by 0.03 eV on average (1.4% of their size, and 0.13 eV at most). Cells of twice the size moved 14 barriers by 0.09 eV on average (3.0% of their size, and 0.39 eV at most), and 12 vacancies' formation energies by 0.07 eV on average (2.3% of their size, and 0.29 eV at most). VASP in our DFT code's place moved 7 barriers by 0.01 eV on average (0.3% of their size, and 0.02 eV at most), and 4 vacancies' formation energies by 0.01 eV on average (0.3% of their size, and 0.02 eV at most). The search can miss a lower path or form. Of 53 routes that a test searched again, twice as hard and with other potentials, 4 ended with a saddle or a resting form over 0.1 eV lower, and 2 with one that much higher, by up to 23% of the barrier. ", "doubts": ["Some of these results are doubtful; see the notes after them."], "host": {"name": "tetragonal Mo₂N", "structure": "β-Mo₂N type, which is rock salt with ordered vacancies on half the nitrogen sites", "space_group": "I4_1/amd (141)", "r²SCAN lattice constants, Å": [4.254, 4.254, 7.929], "r²SCAN bulk modulus, GPa": 318, "supercell": "96 sites, at least 11.63 Å from their images", "formation energy, eV per atom": {"r²SCAN": -0.32, "PBEsol": -0.41, "RPBE": -0.14, "optB86b-vdW": -0.39}, "r²SCAN mean Bader charges, e": {"Mo": 0.79, "N": -1.57}}, "values": {"migration barrier, eV": {"r²SCAN": 0.48, "PBEsol": 0.68, "RPBE": 0.64, "optB86b-vdW": 0.67, "HSE06": 0.44}, "solution energy, eV": {"r²SCAN": 5.1, "PBEsol": 5.02, "RPBE": 4.65, "optB86b-vdW": 4.79}, "highest saddle over the guest's own element, eV": {"r²SCAN": 5.58, "PBEsol": 5.69, "RPBE": 5.29, "optB86b-vdW": 5.45}, "directions": "That barrier is for travel in all three dimensions.", "with the guest never resting on a host atom's site": {"lowest such form over the lowest of all, eV": {"r²SCAN": 0.01, "PBEsol": 0.0, "RPBE": 0.0, "optB86b-vdW": 0.0}, "migration barrier from that form, eV": {"r²SCAN": 0.47, "PBEsol": 0.68, "RPBE": 0.64, "optB86b-vdW": 0.67}}, "agreement": "r²SCAN, PBEsol, RPBE and optB86b-vdW put the migration barrier from 0.48 to 0.68 eV, a spread of 42% of r²SCAN's value."}, "rates": {"about": "Each is log₁₀ of a rate in s⁻¹, as ν exp(−E/kT) with that functional's energy. ν is 4.7 THz, the frequency in a sine-shaped well of the limiting hop's r²SCAN height, length and mass. That leaves out the entropy and the number of equivalent hops, which can add two or more decades, and an error of 0.1 eV is 0.75 decades at 400 °C.", "one interstitial's passages over the highest saddle": {"100 °C": {"r²SCAN": 6.2, "PBEsol": 3.5, "RPBE": 4.0, "optB86b-vdW": 3.7}, "400 °C": {"r²SCAN": 9.1, "PBEsol": 7.6, "RPBE": 7.9, "optB86b-vdW": 7.7}, "800 °C": {"r²SCAN": 10.4, "PBEsol": 9.5, "RPBE": 9.7, "optB86b-vdW": 9.5}}}, "the lowest form, in r²SCAN": {"form": "The guest is on a site of N, 0.54 Å from its centre. An atom of N (3.1 Å from the guest) lies off the sites, 2.07 Å from an atom of Mo.", "guest's nearest atoms' distances, Å": {"Mo": [2.28, 2.29, 2.34, 2.43, 2.47, 2.53, 2.73], "N": [2.64, 2.93]}, "guest's Bader charge, e": 1.35, "guest's Bader volume, Å³": 6.6, "guest's moment, μB": 0.0, "relaxation volume, Å³": 18.3, "atoms around the guest (x y z from it, Å)": "Mo 0.47 2.16 0.54; Mo 0.26 -0.60 -2.20; Mo -2.23 -0.65 0.28; Mo 0.37 -0.36 2.37; Mo 2.42 -0.36 0.39; Mo 0.19 -2.51 0.29; N -1.86 -0.42 -1.82; Mo -1.70 1.65 -1.35; N 2.32 -0.38 -1.74; N -1.92 -0.39 2.34; N 0.23 1.74 2.52; Mo 2.36 1.74 -1.51; Mo -1.86 1.88 2.11; N 0.20 -2.46 2.38"}, "the highest saddle, in r²SCAN": {"on a hop in which": "the guest moves 1.92 Å", "guest's nearest atoms' distances, Å": {"N": [2.0, 2.01], "Mo": [2.24, 2.24, 2.52, 2.52]}, "guest's Bader charge, e": 1.87, "guest's Bader volume, Å³": 5.5, "guest's moment, μB": 0.0, "relaxation volume, Å³": 17.4, "atoms around the guest (x y z from it, Å)": "N 1.46 1.04 0.89; N 1.46 -1.04 -0.89; Mo -0.62 1.67 1.36; Mo -0.62 -1.67 -1.36; Mo 1.88 1.11 -1.25; Mo 1.88 -1.11 1.25; Mo -2.56 -1.01 1.02; Mo -2.56 1.01 -1.02; Mo -0.40 -0.98 2.84; Mo -0.40 0.97 -2.84; N -2.61 1.17 1.07; N -2.61 -1.17 -1.07; Mo -0.43 3.24 -0.95; Mo -0.43 -3.24 0.95; N -0.39 1.03 3.30; N -0.39 -1.03 -3.30"}, "path": {"about": "Energies here are r²SCAN's with the quicker settings, over form A, which is the lowest with the final ones. These hops can be repeated without end, and each round advances the guest by 1.98 Å along [0 0 1] on average.", "forms": {"A": {"energy, eV": 0.0, "form": "The guest is on a site of N, 0.54 Å from its centre. An atom of N (3.1 Å from the guest) lies off the sites, 2.07 Å from an atom of Mo."}, "B": {"energy, eV": 0.03, "form": "The guest lies off the sites, 1.87 Å from the nearest."}, "C": {"energy, eV": 0.05, "form": "The guest lies off the sites, 1.57 Å from the nearest. Empty or shared site: Mo (1.6 Å from the guest). An atom of Mo (2.3 Å from the guest) lies off the sites, 2.02 Å from an atom of N."}}, "hops": [{"from": "B", "to": "C", "in which": "the guest moves 0.49 Å and an atom of N moves 0.41 Å", "top, eV": 0.07}, {"from": "C", "to": "C", "in which": "the guest moves 1.92 Å", "top, eV": 0.51}, {"from": "C", "to": "B", "in which": "the guest moves 0.49 Å and an atom of N moves 0.41 Å", "top, eV": 0.07}]}, "notes_on_the_results": {"doubts": ["With the quicker settings the perfect supercell distorts by itself, and gains 0.18 eV. Its defects may distort it differently, so their energies are uncertain by about that much.", "In r²SCAN this ideal crystal would gain by forming vacancies at any chemical potentials, so a real one probably differs from it, and nothing is given for an equilibrium.", "With the quicker settings r²SCAN also found a structure 0.22 eV under the lowest interstitial, in which the defect has come apart or disordered the host. It isn't counted."]}, "run_times": ["r²SCAN relaxation of the perfect supercell, in our DFT code (96 atoms): 57 s on 16 vCPUs (AMD EPYC).", "r²SCAN single points at the full cutoff, on the fine mesh with a search for lower electronic states, and on the coarse mesh, in our DFT code, 4 runs (96 to 97 atoms): 766 to 1,469 s each on 16 vCPUs (AMD EPYC, Intel Xeon).", "single points in PBEsol, RPBE, optB86b-vdW, in our DFT code, 2 runs (96 to 97 atoms): 130 to 311 s each on 8 vCPUs (AMD EPYC).", "relaxations of a reference crystal or molecule in each functional, in our DFT code, 8 runs (1 to 6 atoms): 4 to 93 s each on 8 vCPUs (AMD EPYC).", "a search for forms and paths with the learned potential PET-OMat-S 1.0, which only proposes structures (97 atoms): 1,061 s on 8 vCPUs (AMD EPYC).", "a stretch of the search for the lowest path, which is many r²SCAN relaxations and elastic bands, in our DFT code, 3 runs (97 atoms): 3 to 2,854 s each on 16 vCPUs (AMD EPYC).", "single points in HSE06, in our DFT code (97 atoms): 42 s on one H200."]}